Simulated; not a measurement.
{"formula": "CaGaF5", "space_group": "P2_12_12_1", "property": "effective masses", "method": {"name": "r²SCAN without spin–orbit coupling or phonons, as the bare bands' conductivity masses, averaged over each edge's carriers at 300 K", "program": "The DFT code and BoltzTraP2 26.3.1", "known_error": "We have no test on bands as narrow as its holes', whose masses depend strongly on the functional, and whose real carriers often hop as small polarons, while in our tests the electrons' masses of 12 semiconductors were 8% off HSE06's."}, "notes": ["A carrier's mass is the harmonic mean over directions.", "The distance to the next band is the least at one k-point, among the states within 0.1 eV of the edge.", "Values are capped at 50 mₑ. A heavier mass is only rough, and the interpolation's noise can make it far too light.", "The remaining notes are on the crystal's structure and ground state.", "The gap of a halide in r²SCAN is typically 25 to 35% too narrow, by our tests."], "caution": "The crystal's structure or ground state is in some doubt; see the notes after the results.", "values": {"electron_mass_mₑ": 0.63, "electron_masses_by_direction_mₑ": {"along c": 0.61, "along a": 0.63, "along b": 0.64}, "electron_density_of_states_mass_mₑ": 0.62, "effective_density_of_conduction_states_at_300_K_per_cm3": 1.2e+19, "conduction_bottom_at": "Γ", "distance_to_the_next_conduction_band_eV": 0.5, "hole_mass_mₑ": 17, "hole_masses_by_direction_mₑ": {"along a": 8.0, "along c": 26, "along b": "over 50"}, "hole_density_of_states_mass_mₑ": 16, "effective_density_of_valence_states_at_300_K_per_cm3": 1.6e+21, "valence_top_at": "Γ", "distance_to_the_next_valence_band_eV": 0.0}, "structure": {"cell": {"a": 4.821, "b": 5.352, "c": 13.74}, "sites": [["Ca", "4a", 0.2532, 0.1426, 0.1665], ["Ga", "4a", 0.1883, 0.1705, 0.407], ["F", "4a", 0.0119, 0.3893, 0.069], ["F", "4a", 0.0297, 0.755, 0.2056], ["F", "4a", 0.0628, 1.0008, 0.8226], ["F", "4a", 0.1026, 0.8725, 0.0244], ["F", "4a", 0.1378, 0.5307, 0.8827]], "relaxed_in": "r²SCAN", "starting_structure": "a guess, made by putting other elements into another crystal's structure, and relaxing or resizing it with learned potentials"}, "ground_state": {"method": "r²SCAN", "program": "dft", "energy_above_hull_meV_per_atom": 20, "magnetic_order": "none"}, "notes_on_the_results": {"notes": ["Holes, whose edge lies at Γ: 7.98 mₑ along a, 25.9 along c and 56 along b, with a harmonic mean of 16.5. Their density-of-states mass, with all bands and valleys, is 16.0 mₑ. At the edge's own wavevector, the next band lies 0.05 eV lower. Among the states within 0.1 eV of the edge, that vertical distance falls to zero.", "The remaining notes are on the crystal's structure and ground state.", "The crystal lies 20 meV per atom above another structure of this formula, one built by analogy in space group C2/c."]}, "run_times": {"this_property": ["r²SCAN single point with band energies, 6 runs (28 atoms, 32 k-points): from 21 s (bands at 42 k-points) to 88 s (bands at 320 k-points) on 16 vCPUs (AMD EPYC), summing to 4.7 min.", "r²SCAN single point with band energies (28 atoms, 32 k-points, bands at 1 k-point): 40 s on 4 vCPUs (Intel Xeon).", "BoltzTraP2, band interpolation and Boltzmann transport (28 atoms, 14 bands, 312 irreducible k-points): 18 s on 4 vCPUs (AMD EPYC).", "Together these used 79 vCPU-minutes."]}}